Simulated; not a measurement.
{"formula": "RaMn2P2", "space_group": "I4/mmm", "property": "Bader charges", "method": {"name": "r²SCAN, with Bader's analysis of the density", "program": "our DFT code", "known_error": "In our tests on over 100 crystals, our DFT code's and VASP's mean charges of an element differed by 0.01 e in the median, and by about 0.3 e at most, in perchlorates, where our DFT code's match a calculation with all the electrons."}, "notes": ["A Bader charge is not an oxidation state: in a salt it's usually smaller, and in an alloy it also counts how the atoms share the space.", "Our own script averages the atoms' charges, and gives any maximum of the density on a bond between two like atoms of a non-metal or metalloid to those atoms.", "The values leave out spin–orbit coupling.", "The remaining notes are on the crystal's structure and ground state.", "Nearly all the compounds of Ra from which the hull is built are copies of like elements' compounds, so a missing competing phase is likelier than usual.", "r²SCAN can choose the wrong magnetic order, or give one to a crystal that really has none."], "caution": "The crystal's structure or ground state is in some doubt; see the notes after the results.", "values": {"mean_charges_e": {"Ra": 1.41, "Mn": 0.84, "P": -1.54}, "mean_basin_volumes_Å3": {"Ra": 29.9, "Mn": 13.1, "P": 27.6}}, "structure": {"cell": {"a": 4.08, "c": 13.367}, "sites": [["Ra", "2a", 0, 0, 0], ["Mn", "4d", 0, 0.5, 0.25], ["P", "4e", 0, 0, 0.3513]], "relaxed_in": "r²SCAN", "starting_structure": "a guess, made by putting other elements into another crystal's structure, with its cell estimated from like compounds, by learned potentials and a fit to DFT's volumes"}, "ground_state": {"method": "r²SCAN", "program": "our DFT code", "energy_above_hull_meV_per_atom": 0, "magnetic_order": "antiferromagnetic"}, "notes_on_the_results": {"notes": ["The remaining notes are on the crystal's structure and ground state.", "Without a U, the gap in r²SCAN of a compound with moments on an open d shell can be several times too narrow."]}, "run_times": {"this_property": ["Our DFT code, r²SCAN single point with Bader charges (5 atoms, 400 k-points, spin-polarised): 57 s on 4 vCPUs (Intel Xeon)."]}}